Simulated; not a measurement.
{"title": "Te (adatom) + P (top layer) → Te (top layer) + P (adatom), on InP(110)", "sort": "incorporation of an adatom", "process": "epitaxy on InP from the vapour, or its doping, pretreatment or contamination", "equation": "Te (adatom) + P (top layer) → Te (top layer) + P (adatom)", "surface": "InP(110): unreconstructed, and the face of cleavage rather than the usual one of growth. It is clean.", "series": [{"series": "incorporation of an adatom, as the dopant changes (its sublattice: anion sites; crystal: InP; face: (110); cover: none)", "what_changes": "the dopant", "here": "Te"}, {"series": "incorporation of an adatom, as the crystal changes (dopant: Te; its sublattice: anion sites; face: (110); cover: none)", "what_changes": "the crystal", "here": "InP"}], "method": {"slab": "The slab has 5 atomic layers, and was built at the bulk's r²SCAN+rVV10 lattice constants. Its lowest layer is held, as is the underside's ending of H. The top's reconstruction and cover were chosen, and weren't tested against others. For this record DFT relaxed all but the 24 held atoms of the slab's 73 (In₃₀P₃₀H₁₂Te), in a periodic cell of 12.49 by 11.77 Å at 90° (1.47 nm²) that is 25 Å high.", "dft": "Plane-wave PAW DFT in our DFT code, with a cutoff of 510 eV (around which the plane waves fade out), a 2×2 mesh of k-points shifted from Γ by 0.5 and 0.5 of a step, Gaussian smearing of 0.02 eV and a dipole correction. Structures were converged on r²SCAN+rVV10's own forces, to 0.03 eV/Å unless a doubt says otherwise, by our optimiser, in which a learned potential only chooses the next point. Each energy is then a single point with a search for lower electronic states, magnetic ones included. The values in HSE06-D3(BJ), rev-vdW-DF2, RPBE and ωB97M-V are such single points on r²SCAN+rVV10's structures, and not those methods' own minima or saddles. RPBE has no dispersion term, so can put a state that dispersion binds, as it does a large adsorbed molecule, far too high.", "search": "Where a state's sites or forms were searched, that was done with the potential PET-MAD (PET-MAD-S 1.6, learned from r²SCAN without spin), with D3(BJ) added. DFT relaxed the lowest few, and its lowest is given, passing over any that were seen to have split or swapped atoms. A lower form may exist."}, "known_errors": ["This sort of energy hasn't been checked against measurements.", "On our structures, mostly of non-metals, VASP's single points repeated 133 of r²SCAN+rVV10's barriers to 0.008 eV on average (1% of their mean size), and 159 reaction energies to 0.012 eV (1%). A finer k-mesh moved such values by under 0.01 eV on average (under 1%), and by 0.17 eV at most.", "Energies are electronic ones, extrapolated to no smearing, with no zero-point, thermal or entropy terms and no spin–orbit coupling. They hold for this slab and coverage, and the slab's size wasn't varied for this case."], "values": [{"quantity": "incorporation energy", "definition": "The change in energy as an adatom of Te and one P atom of the top layer swap roles, which is negative where that is favoured. Each adatom is in the lowest place that was found near the site, other than those in which it enters the lattice, which can be lower. No path between the two was calculated.", "eV": {"r²SCAN+rVV10": 0.15, "HSE06-D3(BJ)": 0.17, "rev-vdW-DF2": 0.12, "RPBE": 0.16, "ωB97M-V": 0.26}, "agreement": "The slab's 4 methods with dispersion agree on the sign, and span 0.14 eV, or 93% of r²SCAN+rVV10's value. RPBE, without dispersion, has the same sign as r²SCAN+rVV10."}], "states": {"about": "All of these are r²SCAN+rVV10's, unless a key names another method. An atom's number is its place in the cell, and a bonded neighbour is any atom within about 1.3 times the sum of the covalent radii, which at a saddle can be a mere contact. A slab's gap and edges are those of the whole thin slab at its k-points, surface states and underside included, so they aren't the material's own. Those points omit Γ, so they can overstate even the slab's gap, and serve only to compare states. The dipole is the whole cell's, and is positive where its positive end is on top.", "each": [{"state": "Te as an adatom", "formula": "In₃₀P₃₀H₁₂Te", "forms_relaxed_by_dft": 4, "bonded_neighbours_Å": {"Te73": "P4 2.50, In1 3.26, In2 3.28", "P4": "Te73 2.50, In7 2.58, In8 2.58, In16 2.60"}, "bader_charges_e": {"Te73": -0.26, "P4": -0.76}, "gap_eV": {"r²SCAN+rVV10": 1.77, "HSE06-D3(BJ)": 2.21}, "band_edges_from_the_vacuum_eV": {"r²SCAN+rVV10": {"highest_filled": -5.58, "lowest_empty": -3.8}, "HSE06-D3(BJ)": {"highest_filled": -5.79, "lowest_empty": -3.58}}, "dipole_e_Å": -0.07, "positions_Å": "In1 0.18 -0.18 15.54; In2 3.99 -0.19 15.54; P4 2.08 4.08 15.69; In7 -0.15 5.33 15.34; In8 4.31 5.33 15.34; In16 2.08 2.81 13.43; Te73 2.08 1.99 17.07"}, {"state": "Te in the top layer, and the P atom that it displaced as an adatom nearby", "formula": "In₃₀P₃₀H₁₂Te", "forms_relaxed_by_dft": 8, "bonded_neighbours_Å": {"P73": "P11 2.22, In8 2.66, In9 2.83", "Te4": "In7 2.80, In16 2.86, In8 3.08"}, "bader_charges_e": {"P73": -0.45, "Te4": -0.6}, "gap_eV": {"r²SCAN+rVV10": 1.48, "HSE06-D3(BJ)": 1.89}, "band_edges_from_the_vacuum_eV": {"r²SCAN+rVV10": {"highest_filled": -5.31, "lowest_empty": -3.83}, "HSE06-D3(BJ)": {"highest_filled": -5.52, "lowest_empty": -3.63}}, "dipole_e_Å": -0.13, "positions_Å": "Te4 2.23 4.48 16.11; In7 -0.25 5.57 15.42; In8 4.78 6.17 15.70; In9 8.05 5.97 15.69; P11 6.30 9.73 15.74; In16 2.14 2.82 13.79; P73 6.38 7.87 16.95"}]}, "run_times": ["relaxations with the learned potential PET-MAD and D3(BJ), 2 runs (73 atoms): 99 to 103 s each on 8 vCPUs (AMD EPYC).", "r²SCAN+rVV10 relaxation in our DFT code, with the learned potential PET-MAD choosing the steps, 12 runs (73 atoms): 48 to 205 s each on 16 vCPUs (AMD EPYC, Intel Xeon).", "r²SCAN+rVV10 single point in our DFT code, with a search for lower electronic states, 12 runs (73 atoms): 92 to 290 s each on 16 vCPUs (AMD EPYC, Intel Xeon).", "rev-vdW-DF2 single point in our DFT code, with a search for lower electronic states, 2 runs (73 atoms): 116 to 176 s each on 16 vCPUs (Intel Xeon 6975P-C, Intel Xeon Platinum 8259CL).", "RPBE single point in our DFT code, with a search for lower electronic states, 2 runs (73 atoms): 56 to 61 s each on 16 vCPUs (AMD EPYC).", "HSE06-D3(BJ) single point in our DFT code, with a search for lower electronic states, 2 runs (73 atoms): 634 to 1,460 s each on 16 vCPUs (Intel Xeon).", "ωB97M-V single point in our DFT code, with a search for lower electronic states, 2 runs (73 atoms): 2,836 to 5,582 s each on 16 vCPUs (AMD EPYC, Intel Xeon)."]}